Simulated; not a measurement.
{"formula": "YBiO3", "space_group": "C2/c", "property": "elastic stiffness", "method": {"name": "r²SCAN, from the stresses under strains of about 1% with the atoms relaxed, at 0 K", "program": "dft", "known_error": "In our tests of r²SCAN on semiconductors and insulators without moments, the bulk modulus was typically 6% from the measured one (167 crystals), and the shear modulus 4%, mostly too high (57)."}, "notes": ["The constants are the independent ones, in Voigt's notation, with x along a and y in the plane of a and b.", "The first three moduli are a polycrystal's, as Hill's means of Reuss's and Voigt's bounds, and they give the sound speeds and the Debye temperature. The hydrostatic bulk modulus is a single crystal's, in the limit of zero pressure. The minimum conductivity is Cahill's estimate of what vibrations alone would carry in the same solid fully disordered, at high temperature, and isn't the crystal's.", "An elastically stable crystal can still have unstable vibrations.", "The values leave out spin–orbit coupling.", "The remaining notes are on the crystal's structure and ground state.", "With spin–orbit coupling a gap in r²SCAN is usually too narrow, so it needn't be nearer the real one than the gap without."], "caution": "The crystal's structure or ground state is in some doubt; see the notes after the results.", "values": {"bulk_modulus_GPa": 68.8, "shear_modulus_GPa": 39.1, "young_modulus_GPa": 98.6, "poisson_ratio": 0.26, "elastically_stable": true, "elastic_constants_GPa": {"C11": 130, "C12": 27.9, "C13": 61.0, "C22": 93.3, "C23": 44.7, "C33": 164, "C44": 39.0, "C55": 47.8, "C66": 34.2, "C15": 5.1, "C25": 8.6, "C35": -1.4, "C46": 13.2}, "density_g_per_cm3": 7.02, "hydrostatic_bulk_modulus_GPa": 64.8, "bulk_modulus_bounds_GPa": [64.8, 72.7], "shear_modulus_bounds_GPa": [37.0, 41.1], "universal_anisotropy_index": 0.68, "bulk_over_shear_modulus": 1.76, "young_moduli_along_x_y_z_GPa": [105, 78.5, 123], "linear_compressibilities_along_x_y_z_per_TPa": [5.08, 8.49, 1.87], "longitudinal_sound_speed_km_per_s": 4.15, "transverse_sound_speed_km_per_s": 2.36, "mean_sound_speed_km_per_s": 2.62, "debye_temperature_K": 308, "minimum_lattice_thermal_conductivity_W_per_m_K": 0.77}, "structure": {"cell": {"a": 10.43, "b": 6.217, "c": 10.649, "beta": 108.51}, "sites": [["Y", "4c", 0.25, 0.25, 0], ["Y", "4e", 0, 0.2505, 0.25], ["Bi", "8f", 0.1363, 0.1623, 0.6357], ["O", "8f", 0.0765, 0.1672, 0.0787], ["O", "8f", 0.1492, 0.0371, 0.8253], ["O", "8f", 0.1709, 0.4577, 0.367]], "relaxed_in": "r²SCAN", "starting_structure": "a guess, made by putting other elements into another crystal's structure, and relaxing or resizing it with learned potentials"}, "ground_state": {"method": "r²SCAN", "program": "dft", "energy_above_hull_meV_per_atom": 51, "magnetic_order": "none"}, "notes_on_the_results": {"notes": ["The remaining notes are on the crystal's structure and ground state.", "Only estimates put some other structures of this formula higher, so one may still be lower. They rest on stored DFT results in the DFT code's r²SCAN+D4, shifted by a fit to the scale of the DFT code's r²SCAN. Only the shift depends on structures that a learned potential relaxed.", "Without spin–orbit coupling, a wide gap in r²SCAN of an oxide of Bi is typically within about 10% of the measured edge of absorption."]}, "run_times": {"this_property": ["r²SCAN relaxation in a fixed cell for the elastic constants, 9 runs (20 atoms, 64 k-points): from 13 s (3 steps) to 33 s (5 steps) on 16 vCPUs (AMD EPYC), summing to 3.5 min."]}}